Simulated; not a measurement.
{"material": "Cm ScAl₃N₄(010) [wurtzite (11-20)] on P2₁ HfZrO₄(10-2) [ferroelectric hafnia (210)]", "family": "junctions of semiconductors and insulators", "design": {"substrate": "HfZrO4 P2_1", "film": "ScAl3N4", "fit": 1}, "method": "One abrupt interface between two stoichiometric slabs in vacuum, at 0 K, with the film strained to the substrate. Indices are on the axes of each space group's standard setting. Each crystal was relaxed beforehand in r²SCAN+rVV10 in VASP. The learned potential PET-MAD ranked its faces and endings, and with D3 chose the arrangement, and but for magnetic metals and some other magnets set the film's thinning and inner displacements and each slab's far face, which DFT holds as they are. r²SCAN+rVV10 in our DFT code (PAW, 480 eV, dipole correction) relaxed up to 6 Å on each side of the interface, and the same atoms of each slab alone, for up to three pairs of endings. The values are those of the pair with the highest work of separation less the cost of its two cuts, which is the potential's less what the bare slabs gain in DFT. Band edges are those of the unstrained bulk crystals in HSE06, plus any spin–orbit shift from r²SCAN in VASP, lined up by the atoms' potentials in each slab's middle, and followed to the interface along any field there.", "check_against_measurements": {"summary": "The valence offsets were compared with published measurements on 103 pairs, whatever face was measured, and the conduction offsets on 40, many of them derived from measured gaps. They were 0.91 and 0.93 eV off (root mean square). Half of the valence offsets were within 0.38 eV, but 19 missed by over 1 eV, and the worst by 3.9 eV. Sorted afterwards, those with a face that is said to be made neutral by a partly filled plane, or with a warning of a field, did no better than predicting no change, and those with a gap of over 6 eV were about 1.2 eV off. The work and the dipole are unchecked. About a fifth of the library was added after this comparison: most of its magnets, ordered alloys and semimetals, every crystal of over 24 atoms, and those with Pr, Nd or a noble gas.", "properties": {"valence offset": {"bar": "missed, with a mean error in a change of 0.92 eV, against a bar of 0.35 and 1.76 for predicting no change", "least_change_taken_as_resolved": "0.95 eV"}, "conduction offset": {"bar": "missed, with a mean error in a change of 0.70 eV, against a bar of 0.35 and 1.42 for predicting no change", "least_change_taken_as_resolved": "0.95 eV"}}}, "known_limit": "Our DFT code often warns that a k-mesh, which is shifted off Γ, lacks the crystal's symmetry. For 107 bulk crystals with that warning, the HSE06 gaps were within 0.1 eV of VASP's. Its effect on the slabs is untested.", "warnings": ["HfZrO₄ is a small ordered cell, which stands for a crystal whose mixed atoms are usually disordered. Its gap and band edges may differ from a random one's by a few tenths of an eV.", "ScAl₃N₄ is a small ordered cell, which stands for a crystal whose mixed atoms are usually disordered. Its gap and band edges may differ from a random one's by a few tenths of an eV.", "Nothing tests how far the two crystals would react in time, or whether this interface could be grown. Other faces, endings or oxygen contents can give very different values."], "substrate": {"formula": "HfZrO4", "space_group": "P2_1", "lattice_lengths_A": [5.039, 5.06, 5.247], "face": "(10-2)", "cells_in_the_ending": 1, "outer_planes_before_relaxing": "HfO, ZrO at 0.3 Å, O₃ at 0.7 Å, O₂ at 1.1 Å", "on_the_relaxed_bare_face": "each element's outermost atom lies at a depth of 0.0 Å for O, 0.7 Å for Zr and 0.9 Å for Hf", "hse06_gap_eV": 5.72, "r2scan_rvv10_gap_without_spin_orbit_coupling_eV": 4.6, "spin_orbit_coupling_included": true, "bare_ionisation_energy_eV": 7.68, "bare_electron_affinity_eV": 1.96}, "film": {"formula": "ScAl3N4", "space_group": "Cm", "lattice_lengths_A": [11.554, 3.202, 5.592], "face": "(010)", "cells_in_the_ending": 1, "outer_planes_before_relaxing": "ScAl₃N₄, ScAl₃N₄ at 1.6 Å", "on_the_relaxed_bare_face": "each element's outermost atom lies at a depth of 0.0 Å for Sc, 0.1 Å for N and 0.5 Å for Al", "note": "The lattice lengths are the unstrained crystal's, and the bare levels the strained film's.", "hse06_gap_eV": 5.04, "r2scan_rvv10_gap_without_spin_orbit_coupling_eV": 4.23, "spin_orbit_coupling_included": false, "bare_ionisation_energy_eV": 6.05, "bare_electron_affinity_eV": 1.01}, "fit": "2 cells of ScAl₃N₄(010) on 2 of HfZrO₄(10-2), with [101] along [010], in 115.0 Å² and 384 atoms; the film is strained by +1.6% and +0.1% in the plane and −0.5% along its normal", "values": {"valence_offset_eV": 1.39, "conduction_offset_eV": 0.71, "work_of_separation_J_per_m2": 1.98, "shortest_distance_across_A": 1.8, "interface_dipole_eV": -0.24, "alignment": "staggered (type II), with the lower conduction edge in HfZrO₄ and the higher valence edge in ScAl₃N₄"}, "standard_errors": {}, "definitions": {"valence_offset_eV": "The film's valence edge less the substrate's.", "conduction_offset_eV": "The film's conduction edge less the substrate's.", "work_of_separation_J_per_m2": "The energy to part the interface into two relaxed slabs, with the film still strained.", "shortest_distance_across_A": "The shortest distance between an atom of the substrate and one of the film.", "interface_dipole_eV": "How far joining raises the film's levels against the substrate's, from where a common vacuum level puts them."}, "search": ["the learned potential PET-MAD, with D3's dispersion, relaxed 32 placings, and has a work of separation of 2.08 J/m² for this one", "HfZrO₄ ends, before relaxing and in one cell of its face, in HfO, ZrO at 0.3 Å, O₃ at 0.7 Å, O₂ at 1.1 Å", "ScAl₃N₄ ends, before relaxing and in one cell of its face, in ScAl₃N₄, ScAl₃N₄ at 1.6 Å", "HfZrO₄'s indices are on its ordered cell's axes, and its (10-2) is the (210) face of its parent ferroelectric hafnia", "ScAl₃N₄'s indices are on its ordered cell's axes, and its (010) is the (11-20) face of its parent wurtzite"], "other_endings": [], "bonding": "shortest distance across 1.80 Å (Al–O, the film's atom first); contacts within 1.17 times their covalent radii and 0.7 Å of both atoms' shortest: Al–O 5.2 per nm² at 1.80–2.00 Å, Sc–O 2.6 per nm² at 2.09–2.45 Å, N–Zr 3.5 per nm² at 2.21–2.55 Å, N–Hf 1.7 per nm² at 2.22–2.54 Å", "structure": {"cell_A": [[10.121, 0.0, 0.0], [0.0, 11.362, 0.0], [0.0, 0.0, 50.4]], "symbols": "Hf O Zr O O O O O O Zr O Hf Hf O Zr O O O O O O Zr O Hf Hf O Zr O O O O O O Zr O Hf Hf O Zr O O O O O O Zr O Hf Hf O Zr O O O O O O Zr O Hf Hf O Zr O O O O O O Zr O Hf Hf O Zr O O O O O O Zr O Hf Hf O Zr O O O O O O Zr O Hf Hf O Zr O O O O O O Zr O Hf Hf O Zr O O O O O O Zr O Hf Hf O Zr O O O O O O Zr O Hf Hf O Zr O O O O O O Zr O Hf Hf O Zr O O O O O O Zr O Hf Hf O Zr O O O O O O Zr O Hf Hf O Zr O O O O O O Zr O Hf Hf O Zr O O O O O O Zr O Hf Sc Al Al Al N N N N Sc Al Al Al N N N N Sc Al Al Al N N N N Sc Al Al Al N N N N Sc Al Al Al N N N N Sc Al Al Al N N N N Sc Al Al Al N N N N Sc Al Al Al N N N N Sc Al Al Al N N N N Sc Al Al Al N N N N Sc Al Al Al N N N N Sc Al Al Al N N N N Sc Al Al Al N N N N Sc Al Al Al N N N N Sc Al Al Al N N N N Sc Al Al Al N N N N Sc Al Al Al N N N N Sc Al Al Al N N N N Sc Al Al Al N N N N Sc Al Al Al N N N N Sc Al Al Al N N N N Sc Al Al Al N N N N Sc Al Al Al N N N N Sc Al Al Al N N N N", "substrate_atoms": 192, "positions_from_the_learned_potential_A": [[5.5, 0.66, 7.51], [1.59, 10.68, 6.69], [2.37, 6.41, 7.32], [1.37, 4.87, 6.64], [1.16, 8.02, 7.47], [3.64, 8.15, 7.63], [1.6, 2.28, 7.64], [4.15, 2.33, 7.72], [4.14, 5.68, 8.03], [5.32, 3.96, 8.07], [4.07, 10.92, 8.38], [2.39, 9.62, 8.19], [4.94, 7.5, 9.06], [1.58, 6.12, 9.15], [2.73, 2.02, 9.33], [1.51, 0.15, 9.19], [1.37, 3.62, 9.78], [3.89, 3.71, 9.98], [1.19, 8.99, 9.88], [3.7, 9.06, 10.08], [4.38, 1.26, 10.4], [4.96, 10.68, 10.43], [4.27, 6.4, 10.69], [2.57, 5.19, 10.73], [5.13, 2.92, 11.48], [1.86, 1.8, 11.43], [2.49, 8.79, 11.77], [1.8, 6.89, 11.77], [1.25, 10.52, 12.09], [3.78, 10.61, 12.24], [1.25, 4.48, 12.26], [3.78, 4.56, 12.4], [4.36, 8.2, 12.69], [5.04, 6.28, 12.72], [4.34, 1.87, 13.02], [2.52, 0.74, 13.02], [5.05, 9.88, 13.8], [1.8, 8.74, 13.8], [2.51, 4.34, 14.1], [1.83, 2.42, 14.13], [1.25, 6.05, 14.42], [3.78, 6.14, 14.57], [1.25, 0.01, 14.58], [3.78, 0.09, 14.73], [4.36, 3.73, 15.02], [5.04, 1.81, 15.05], [4.34, 8.77, 15.35], [2.52, 7.63, 15.35], [5.05, 5.41, 16.13], [1.8, 4.27, 16.13], [2.51, 11.23, 16.43], [1.83, 9.31, 16.46], [1.25, 1.58, 16.75], [3.78, 1.67, 16.89], [1.25, 6.9, 16.91], [3.78, 6.98, 17.06], [4.36, 10.62, 17.34], [5.04, 8.7, 17.37], [4.34, 4.3, 17.67], [2.52, 3.16, 17.68], [5.05, 0.94, 18.45], [1.8, 11.16, 18.46], [2.51, 6.76, 18.76], [1.83, 4.84, 18.79], [1.25, 8.47, 19.07], [3.78, 8.56, 19.22], [1.25, 2.43, 19.24], [3.79, 2.48, 19.35], [4.37, 6.17, 19.65], [5.02, 4.25, 19.65], [4.33, 11.18, 20.05], [2.54, 10.05, 20.06], [5.03, 7.84, 20.79], [1.81, 6.71, 20.78], [2.53, 2.29, 21.01], [1.78, 0.39, 21.13], [1.23, 4.02, 21.42], [3.75, 4.09, 21.38], [1.25, 9.36, 21.71], [3.78, 9.31, 21.74], [4.33, 1.67, 22.01], [5.06, 11.03, 22.08], [4.29, 6.7, 22.32], [2.5, 5.58, 22.36], [5.03, 3.36, 22.97], [1.85, 2.27, 23.05], [2.54, 9.22, 23.73], [1.75, 7.23, 23.49], [1.5, 11.04, 24.44], [3.76, 11.0, 23.59], [1.27, 4.82, 24.04], [3.76, 4.79, 23.8], [4.28, 8.29, 24.57], [4.96, 6.39, 24.28], [4.62, 2.28, 24.67], [2.8, 1.29, 24.43], [0.44, 0.66, 7.51], [6.65, 10.68, 6.69], [7.43, 6.41, 7.32], [6.43, 4.87, 6.64], [6.22, 8.02, 7.47], [8.7, 8.15, 7.63], [6.66, 2.28, 7.64], [9.21, 2.33, 7.72], [9.2, 5.68, 8.03], [0.26, 3.96, 8.07], [9.13, 10.92, 8.38], [7.45, 9.62, 8.19], [10.0, 7.5, 9.06], [6.64, 6.12, 9.15], [7.79, 2.02, 9.33], [6.57, 0.15, 9.19], [6.43, 3.62, 9.78], [8.95, 3.71, 9.98], [6.25, 8.99, 9.88], [8.76, 9.06, 10.08], [9.44, 1.26, 10.4], [10.02, 10.68, 10.43], [9.33, 6.4, 10.69], [7.63, 5.19, 10.73], [0.07, 2.92, 11.48], [6.92, 1.8, 11.43], [7.55, 8.79, 11.77], [6.86, 6.89, 11.77], [6.31, 10.52, 12.09], [8.84, 10.61, 12.24], [6.31, 4.48, 12.26], [8.84, 4.56, 12.4], [9.42, 8.2, 12.69], [10.1, 6.28, 12.72], [9.4, 1.87, 13.02], [7.58, 0.74, 13.02], [10.11, 9.88, 13.8], [6.87, 8.74, 13.8], [7.57, 4.34, 14.1], [6.89, 2.42, 14.13], [6.31, 6.05, 14.42], [8.84, 6.14, 14.57], [6.31, 0.01, 14.58], [8.84, 0.09, 14.73], [9.42, 3.73, 15.02], [10.1, 1.81, 15.05], [9.4, 8.77, 15.35], [7.58, 7.63, 15.35], [10.11, 5.41, 16.13], [6.87, 4.27, 16.13], [7.57, 11.23, 16.43], [6.89, 9.31, 16.46], [6.31, 1.58, 16.75], [8.84, 1.67, 16.89], [6.31, 6.9, 16.91], [8.84, 6.98, 17.06], [9.42, 10.62, 17.34], [10.1, 8.7, 17.37], [9.4, 4.3, 17.67], [7.58, 3.16, 17.68], [10.11, 0.94, 18.45], [6.87, 11.16, 18.46], [7.57, 6.76, 18.76], [6.89, 4.84, 18.79], [6.31, 8.47, 19.07], [8.84, 8.56, 19.22], [6.31, 2.43, 19.24], [8.86, 2.48, 19.39], [9.42, 6.15, 19.69], [10.09, 4.24, 19.66], [9.35, 11.2, 20.06], [7.54, 10.02, 20.03], [0.01, 7.83, 20.77], [6.86, 6.71, 20.78], [7.53, 2.29, 21.01], [6.9, 0.36, 21.13], [6.3, 4.0, 21.33], [8.84, 4.04, 21.44], [6.31, 9.32, 21.65], [8.81, 9.26, 21.71], [9.26, 1.63, 22.29], [10.07, 11.01, 21.96], [9.4, 6.68, 22.32], [7.56, 5.55, 22.28], [0.01, 3.43, 23.05], [6.89, 2.27, 23.04], [7.61, 9.11, 23.56], [6.84, 7.2, 23.52], [6.55, 10.92, 23.94], [8.99, 10.83, 23.63], [6.29, 4.83, 23.76], [8.78, 4.83, 23.87], [9.27, 8.26, 24.64], [10.05, 6.46, 24.24], [9.71, 2.3, 24.75], [8.08, 1.2, 24.16], [1.62, 2.2, 43.76], [3.9, 0.43, 43.17], [6.47, 1.9, 43.3], [9.06, 0.51, 43.26], [2.13, 0.27, 43.46], [4.67, 2.06, 43.39], [7.31, 0.37, 43.67], [9.8, 2.13, 43.39], [6.67, 4.94, 42.09], [9.12, 3.07, 41.96], [1.51, 4.99, 41.99], [4.06, 3.12, 41.95], [7.2, 2.94, 41.96], [9.65, 4.96, 41.94], [2.18, 3.23, 42.08], [4.58, 4.96, 41.9], [1.57, 2.14, 40.43], [3.99, 0.21, 40.31], [6.57, 2.08, 40.36], [9.12, 0.26, 40.33], [2.08, 0.12, 40.36], [4.59, 2.1, 40.35], [7.23, 0.33, 40.42], [9.6, 2.13, 40.34], [6.61, 4.96, 38.78], [9.04, 3.04, 38.78], [1.5, 4.92, 38.78], [4.06, 3.09, 38.78], [7.12, 2.95, 38.78], [9.65, 4.92, 38.78], [2.19, 3.19, 38.78], [4.52, 4.96, 38.78], [1.55, 2.12, 37.19], [3.98, 0.2, 37.19], [6.56, 2.08, 37.19], [9.12, 0.25, 37.19], [2.06, 0.11, 37.19], [4.59, 2.08, 37.19], [7.25, 0.35, 37.19], [9.58, 2.12, 37.19], [6.61, 4.96, 35.59], [9.04, 3.04, 35.59], [1.5, 4.92, 35.59], [4.06, 3.09, 35.59], [7.12, 2.95, 35.59], [9.65, 4.92, 35.59], [2.19, 3.19, 35.59], [4.52, 4.96, 35.59], [1.55, 2.12, 34.0], [3.98, 0.2, 34.0], [6.56, 2.08, 34.0], [9.12, 0.25, 34.0], [2.06, 0.11, 34.0], [4.59, 2.08, 34.0], [7.25, 0.35, 34.0], [9.58, 2.12, 34.0], [6.61, 4.96, 32.41], [9.04, 3.04, 32.41], [1.5, 4.92, 32.41], [4.06, 3.09, 32.41], [7.12, 2.95, 32.41], [9.65, 4.92, 32.41], [2.19, 3.19, 32.41], [4.52, 4.96, 32.41], [1.56, 2.12, 30.8], [3.97, 0.2, 30.86], [6.56, 2.1, 30.81], [9.1, 0.25, 30.86], [2.07, 0.11, 30.82], [4.59, 2.09, 30.84], [7.23, 0.35, 30.81], [9.6, 2.12, 30.87], [6.64, 5.0, 29.1], [9.07, 3.06, 29.31], [1.55, 4.92, 29.17], [4.09, 3.12, 29.26], [7.16, 2.99, 29.25], [9.69, 4.94, 29.27], [2.22, 3.19, 29.21], [4.56, 4.99, 29.24], [1.6, 2.08, 27.63], [3.96, 0.24, 27.78], [6.61, 2.09, 27.66], [9.05, 0.26, 27.78], [2.04, 0.1, 27.67], [4.66, 2.14, 27.71], [7.18, 0.34, 27.64], [9.66, 2.09, 27.81], [7.07, 4.75, 25.74], [9.19, 3.06, 26.3], [1.55, 4.58, 25.99], [4.24, 3.23, 26.17], [7.36, 2.76, 26.04], [9.81, 4.88, 26.26], [2.37, 2.91, 25.92], [4.92, 5.02, 26.15], [1.62, 7.88, 43.76], [3.9, 6.11, 43.17], [6.47, 7.59, 43.3], [9.06, 6.19, 43.26], [2.13, 5.96, 43.46], [4.67, 7.74, 43.39], [7.31, 6.05, 43.67], [9.8, 7.81, 43.39], [6.67, 10.62, 42.09], [9.12, 8.75, 41.96], [1.51, 10.67, 41.99], [4.06, 8.8, 41.95], [7.2, 8.62, 41.96], [9.65, 10.64, 41.94], [2.18, 8.91, 42.08], [4.58, 10.64, 41.9], [1.57, 7.82, 40.43], [3.99, 5.89, 40.31], [6.57, 7.76, 40.36], [9.12, 5.95, 40.33], [2.08, 5.8, 40.36], [4.59, 7.78, 40.35], [7.23, 6.01, 40.42], [9.6, 7.81, 40.34], [6.61, 10.64, 38.78], [9.04, 8.72, 38.78], [1.5, 10.6, 38.78], [4.06, 8.77, 38.78], [7.12, 8.63, 38.78], [9.65, 10.61, 38.78], [2.19, 8.87, 38.78], [4.52, 10.64, 38.78], [1.55, 7.8, 37.19], [3.98, 5.88, 37.19], [6.56, 7.76, 37.19], [9.12, 5.93, 37.19], [2.06, 5.79, 37.19], [4.59, 7.77, 37.19], [7.25, 6.03, 37.19], [9.58, 7.8, 37.19], [6.61, 10.64, 35.59], [9.04, 8.72, 35.59], [1.5, 10.6, 35.59], [4.06, 8.77, 35.59], [7.12, 8.63, 35.59], [9.65, 10.61, 35.59], [2.19, 8.87, 35.59], [4.52, 10.64, 35.59], [1.55, 7.8, 34.0], [3.98, 5.88, 34.0], [6.56, 7.76, 34.0], [9.12, 5.93, 34.0], [2.06, 5.79, 34.0], [4.59, 7.77, 34.0], [7.25, 6.03, 34.0], [9.58, 7.8, 34.0], [6.61, 10.64, 32.41], [9.04, 8.72, 32.41], [1.5, 10.6, 32.41], [4.06, 8.77, 32.41], [7.12, 8.63, 32.41], [9.65, 10.61, 32.41], [2.19, 8.87, 32.41], [4.52, 10.64, 32.41], [1.56, 7.8, 30.79], [4.0, 5.89, 30.82], [6.56, 7.75, 30.8], [9.12, 5.92, 30.83], [2.09, 5.79, 30.79], [4.59, 7.77, 30.82], [7.24, 6.01, 30.78], [9.59, 7.79, 30.84], [6.59, 10.6, 29.22], [9.05, 8.71, 29.26], [1.46, 10.58, 29.25], [4.04, 8.76, 29.24], [7.14, 8.59, 29.19], [9.62, 10.59, 29.34], [2.16, 8.82, 29.13], [4.51, 10.63, 29.32], [1.59, 7.73, 27.48], [4.1, 5.87, 27.61], [6.57, 7.77, 27.52], [9.17, 5.93, 27.69], [2.2, 5.68, 27.45], [4.58, 7.76, 27.64], [7.32, 6.02, 27.42], [9.63, 7.78, 27.67], [6.32, 10.71, 26.01], [8.92, 8.91, 26.3], [1.23, 10.52, 26.18], [3.96, 8.92, 26.24], [7.06, 8.82, 26.04], [9.56, 10.6, 26.39], [2.1, 8.89, 25.87], [4.41, 10.66, 26.33]], "relaxed_positions_A": [[5.5, 0.66, 7.51], [1.59, 10.68, 6.69], [2.37, 6.41, 7.32], [1.37, 4.87, 6.64], [1.16, 8.02, 7.47], [3.64, 8.15, 7.63], [1.6, 2.28, 7.64], [4.15, 2.33, 7.72], [4.14, 5.68, 8.03], [5.32, 3.96, 8.07], [4.07, 10.92, 8.38], [2.39, 9.62, 8.19], [4.94, 7.5, 9.06], [1.58, 6.12, 9.15], [2.73, 2.02, 9.33], [1.51, 0.15, 9.19], [1.37, 3.62, 9.78], [3.89, 3.71, 9.98], [1.19, 8.99, 9.88], [3.7, 9.06, 10.08], [4.38, 1.26, 10.4], [4.96, 10.68, 10.43], [4.27, 6.4, 10.69], [2.57, 5.19, 10.73], [5.13, 2.92, 11.48], [1.86, 1.8, 11.43], [2.49, 8.79, 11.77], [1.8, 6.89, 11.77], [1.25, 10.52, 12.09], [3.78, 10.61, 12.24], [1.25, 4.48, 12.26], [3.78, 4.56, 12.4], [4.36, 8.2, 12.69], [5.04, 6.28, 12.72], [4.34, 1.87, 13.02], [2.52, 0.74, 13.02], [5.05, 9.88, 13.8], [1.8, 8.74, 13.8], [2.51, 4.34, 14.1], [1.83, 2.42, 14.13], [1.25, 6.05, 14.42], [3.78, 6.14, 14.57], [1.25, 0.01, 14.58], [3.78, 0.09, 14.73], [4.36, 3.73, 15.02], [5.04, 1.81, 15.05], [4.34, 8.77, 15.35], [2.52, 7.63, 15.35], [5.05, 5.41, 16.13], [1.8, 4.27, 16.13], [2.51, 11.23, 16.43], [1.83, 9.31, 16.46], [1.25, 1.58, 16.75], [3.78, 1.67, 16.89], [1.25, 6.9, 16.91], [3.78, 6.98, 17.06], [4.36, 10.62, 17.34], [5.04, 8.7, 17.37], [4.34, 4.3, 17.67], [2.52, 3.16, 17.68], [5.05, 0.94, 18.45], [1.8, 11.16, 18.46], [2.51, 6.76, 18.76], [1.83, 4.84, 18.79], [1.25, 8.47, 19.07], [3.78, 8.56, 19.22], [1.25, 2.43, 19.24], [3.79, 2.48, 19.34], [4.38, 6.17, 19.64], [5.01, 4.25, 19.66], [4.33, 11.18, 20.04], [2.54, 10.05, 20.07], [5.02, 7.83, 20.8], [1.82, 6.71, 20.77], [2.54, 2.29, 21.02], [1.78, 0.39, 21.14], [1.23, 4.02, 21.42], [3.74, 4.1, 21.37], [1.25, 9.35, 21.69], [3.78, 9.32, 21.74], [4.36, 1.68, 21.97], [5.06, 11.04, 22.09], [4.29, 6.7, 22.31], [2.5, 5.58, 22.36], [5.01, 3.37, 22.98], [1.87, 2.27, 23.06], [2.55, 9.23, 23.72], [1.74, 7.24, 23.48], [1.47, 11.04, 24.41], [3.75, 11.03, 23.58], [1.26, 4.83, 24.04], [3.74, 4.8, 23.8], [4.27, 8.3, 24.56], [4.95, 6.38, 24.3], [4.6, 2.29, 24.67], [2.78, 1.29, 24.47], [0.44, 0.66, 7.51], [6.65, 10.68, 6.69], [7.43, 6.41, 7.32], [6.43, 4.87, 6.64], [6.22, 8.02, 7.47], [8.7, 8.15, 7.63], [6.66, 2.28, 7.64], [9.21, 2.33, 7.72], [9.2, 5.68, 8.03], [0.26, 3.96, 8.07], [9.13, 10.92, 8.38], [7.45, 9.62, 8.19], [10.0, 7.5, 9.06], [6.64, 6.12, 9.15], [7.79, 2.02, 9.33], [6.57, 0.15, 9.19], [6.43, 3.62, 9.78], [8.95, 3.71, 9.98], [6.25, 8.99, 9.88], [8.76, 9.06, 10.08], [9.44, 1.26, 10.4], [10.02, 10.68, 10.43], [9.33, 6.4, 10.69], [7.63, 5.19, 10.73], [0.07, 2.92, 11.48], [6.92, 1.8, 11.43], [7.55, 8.79, 11.77], [6.86, 6.89, 11.77], [6.31, 10.52, 12.09], [8.84, 10.61, 12.24], [6.31, 4.48, 12.26], [8.84, 4.56, 12.4], [9.42, 8.2, 12.69], [10.1, 6.28, 12.72], [9.4, 1.87, 13.02], [7.58, 0.74, 13.02], [10.11, 9.88, 13.8], [6.87, 8.74, 13.8], [7.57, 4.34, 14.1], [6.89, 2.42, 14.13], [6.31, 6.05, 14.42], [8.84, 6.14, 14.57], [6.31, 0.01, 14.58], [8.84, 0.09, 14.73], [9.42, 3.73, 15.02], [10.1, 1.81, 15.05], [9.4, 8.77, 15.35], [7.58, 7.63, 15.35], [10.11, 5.41, 16.13], [6.87, 4.27, 16.13], [7.57, 11.23, 16.43], [6.89, 9.31, 16.46], [6.31, 1.58, 16.75], [8.84, 1.67, 16.89], [6.31, 6.9, 16.91], [8.84, 6.98, 17.06], [9.42, 10.62, 17.34], [10.1, 8.7, 17.37], [9.4, 4.3, 17.67], [7.58, 3.16, 17.68], [10.11, 0.94, 18.45], [6.87, 11.16, 18.46], [7.57, 6.76, 18.76], [6.89, 4.84, 18.79], [6.31, 8.47, 19.07], [8.84, 8.56, 19.22], [6.31, 2.43, 19.24], [8.86, 2.48, 19.38], [9.43, 6.15, 19.67], [10.09, 4.24, 19.68], [9.37, 11.2, 20.05], [7.54, 10.02, 20.04], [0.0, 7.82, 20.78], [6.87, 6.72, 20.78], [7.53, 2.29, 21.03], [6.92, 0.36, 21.13], [6.3, 4.01, 21.33], [8.83, 4.05, 21.44], [6.31, 9.31, 21.65], [8.82, 9.25, 21.7], [9.27, 1.64, 22.3], [10.08, 11.0, 21.98], [9.41, 6.66, 22.32], [7.55, 5.55, 22.28], [0.01, 3.44, 23.06], [6.89, 2.27, 23.04], [7.58, 9.11, 23.59], [6.83, 7.19, 23.52], [6.52, 10.93, 23.93], [8.96, 10.83, 23.62], [6.27, 4.83, 23.75], [8.75, 4.84, 23.88], [9.27, 8.27, 24.63], [10.04, 6.47, 24.26], [9.72, 2.32, 24.75], [8.1, 1.21, 24.16], [1.61, 2.22, 43.76], [3.9, 0.45, 43.18], [6.47, 1.93, 43.3], [9.06, 0.53, 43.27], [2.13, 0.3, 43.46], [4.67, 2.08, 43.39], [7.31, 0.39, 43.67], [9.8, 2.16, 43.39], [6.66, 4.97, 42.1], [9.12, 3.1, 41.96], [1.5, 5.01, 42.0], [4.05, 3.14, 41.96], [7.2, 2.97, 41.96], [9.65, 4.99, 41.95], [2.18, 3.25, 42.08], [4.58, 4.98, 41.91], [1.57, 2.17, 40.43], [3.99, 0.23, 40.32], [6.57, 2.11, 40.36], [9.12, 0.29, 40.33], [2.08, 0.15, 40.36], [4.59, 2.12, 40.36], [7.23, 0.36, 40.43], [9.6, 2.16, 40.34], [6.61, 4.98, 38.79], [9.04, 3.06, 38.78], [1.5, 4.94, 38.79], [4.06, 3.11, 38.78], [7.12, 2.98, 38.79], [9.65, 4.95, 38.78], [2.19, 3.21, 38.79], [4.52, 4.99, 38.78], [1.55, 2.14, 37.19], [3.98, 0.22, 37.19], [6.56, 2.1, 37.19], [9.12, 0.27, 37.19], [2.06, 0.14, 37.19], [4.59, 2.11, 37.19], [7.25, 0.37, 37.19], [9.58, 2.14, 37.19], [6.61, 4.98, 35.6], [9.04, 3.06, 35.6], [1.5, 4.94, 35.6], [4.06, 3.11, 35.6], [7.12, 2.98, 35.6], [9.65, 4.95, 35.6], [2.19, 3.21, 35.6], [4.52, 4.99, 35.6], [1.55, 2.14, 34.01], [3.98, 0.22, 34.0], [6.56, 2.1, 34.01], [9.12, 0.27, 34.0], [2.06, 0.14, 34.01], [4.59, 2.11, 34.0], [7.25, 0.37, 34.01], [9.58, 2.14, 34.0], [6.61, 4.98, 32.41], [9.04, 3.06, 32.41], [1.5, 4.94, 32.41], [4.06, 3.11, 32.41], [7.12, 2.98, 32.41], [9.65, 4.95, 32.41], [2.19, 3.21, 32.41], [4.52, 4.99, 32.41], [1.57, 2.14, 30.81], [3.97, 0.22, 30.85], [6.55, 2.12, 30.82], [9.1, 0.27, 30.86], [2.07, 0.13, 30.82], [4.58, 2.12, 30.83], [7.22, 0.38, 30.81], [9.61, 2.14, 30.87], [6.66, 5.03, 29.09], [9.07, 3.08, 29.31], [1.53, 4.95, 29.18], [4.09, 3.14, 29.26], [7.16, 3.02, 29.25], [9.68, 4.97, 29.26], [2.21, 3.22, 29.21], [4.57, 5.01, 29.24], [1.61, 2.1, 27.64], [3.96, 0.26, 27.77], [6.6, 2.12, 27.66], [9.04, 0.28, 27.78], [2.04, 0.12, 27.64], [4.64, 2.16, 27.7], [7.17, 0.37, 27.65], [9.67, 2.11, 27.81], [7.11, 4.77, 25.7], [9.2, 3.07, 26.31], [1.54, 4.61, 26.0], [4.23, 3.25, 26.17], [7.37, 2.78, 26.03], [9.8, 4.91, 26.25], [2.35, 2.93, 25.91], [4.91, 5.05, 26.13], [1.61, 7.9, 43.76], [3.9, 6.13, 43.18], [6.47, 7.61, 43.3], [9.06, 6.21, 43.27], [2.13, 5.98, 43.46], [4.67, 7.76, 43.39], [7.31, 6.07, 43.67], [9.8, 7.84, 43.39], [6.66, 10.65, 42.1], [9.12, 8.78, 41.96], [1.5, 10.69, 42.0], [4.05, 8.82, 41.96], [7.2, 8.65, 41.96], [9.65, 10.67, 41.95], [2.18, 8.93, 42.08], [4.58, 10.66, 41.91], [1.57, 7.85, 40.43], [3.99, 5.91, 40.32], [6.57, 7.79, 40.36], [9.12, 5.97, 40.33], [2.08, 5.83, 40.36], [4.59, 7.8, 40.36], [7.23, 6.04, 40.43], [9.6, 7.84, 40.34], [6.61, 10.67, 38.79], [9.04, 8.74, 38.78], [1.5, 10.62, 38.79], [4.06, 8.79, 38.78], [7.12, 8.66, 38.79], [9.65, 10.63, 38.78], [2.19, 8.89, 38.79], [4.52, 10.67, 38.78], [1.55, 7.82, 37.19], [3.98, 5.9, 37.19], [6.56, 7.78, 37.19], [9.12, 5.95, 37.19], [2.06, 5.82, 37.19], [4.59, 7.79, 37.19], [7.25, 6.05, 37.19], [9.58, 7.83, 37.19], [6.61, 10.67, 35.6], [9.04, 8.74, 35.6], [1.5, 10.62, 35.6], [4.06, 8.79, 35.6], [7.12, 8.66, 35.6], [9.65, 10.63, 35.6], [2.19, 8.89, 35.6], [4.52, 10.67, 35.6], [1.55, 7.82, 34.01], [3.98, 5.9, 34.0], [6.56, 7.78, 34.01], [9.12, 5.95, 34.0], [2.06, 5.82, 34.01], [4.59, 7.79, 34.0], [7.25, 6.05, 34.01], [9.58, 7.83, 34.0], [6.61, 10.67, 32.41], [9.04, 8.74, 32.41], [1.5, 10.62, 32.41], [4.06, 8.79, 32.41], [7.12, 8.66, 32.41], [9.65, 10.63, 32.41], [2.19, 8.89, 32.41], [4.52, 10.67, 32.41], [1.57, 7.82, 30.79], [4.0, 5.91, 30.82], [6.55, 7.78, 30.8], [9.12, 5.95, 30.84], [2.09, 5.82, 30.79], [4.58, 7.79, 30.82], [7.23, 6.03, 30.77], [9.6, 7.81, 30.84], [6.6, 10.63, 29.22], [9.05, 8.73, 29.26], [1.45, 10.6, 29.24], [4.04, 8.79, 29.24], [7.14, 8.6, 29.18], [9.62, 10.61, 29.33], [2.15, 8.85, 29.13], [4.52, 10.66, 29.32], [1.6, 7.76, 27.48], [4.1, 5.89, 27.61], [6.56, 7.79, 27.51], [9.17, 5.96, 27.68], [2.19, 5.7, 27.44], [4.57, 7.79, 27.63], [7.32, 6.04, 27.39], [9.64, 7.81, 27.65], [6.33, 10.76, 26.0], [8.91, 8.94, 26.29], [1.2, 10.54, 26.16], [3.96, 8.95, 26.24], [7.05, 8.85, 26.01], [9.53, 10.64, 26.36], [2.09, 8.91, 25.85], [4.42, 10.69, 26.31]], "largest_force_eV_per_A": 0.018}, "run_times": ["structure search with the learned potential PET-MAD and D3 (384 atoms): 1,023 s on 16 vCPUs (Intel Xeon).", "r²SCAN+rVV10 potentials and edges of a bulk crystal in our DFT code, 2 runs (8 to 12 atoms): 4 to 9 s each on 16 vCPUs (AMD EPYC).", "HSE06 band edges of a bulk crystal in our DFT code, 2 runs (8 to 12 atoms): 8 to 15 s each on 16 vCPUs (AMD EPYC, Intel Xeon).", "r²SCAN+rVV10 relaxation of a slab in our DFT code, 3 runs (192 to 384 atoms): 108 to 1,635 s each on 16 vCPUs (AMD EPYC).", "r²SCAN+rVV10 single point of a slab in our DFT code, 3 runs (192 to 384 atoms): 67 to 447 s each on 16 vCPUs (AMD EPYC)."]}